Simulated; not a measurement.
{"property": "segregation of a dopant, solute or vacancy to a planar fault", "host": "GaN", "host_structure": "zinc-blende", "fault": "intrinsic stacking fault on (1 1 1)", "guest": "Si on a site of N, at a charge of −1", "series": ["Guests on sites of N at the intrinsic stacking fault on (1 1 1) in zinc-blende GaN"], "definition": "A segregation energy is that of the cell with the guest at a site, less that with it at the reference, 10.1 Å from the fault's middle. A negative one means that the fault binds the guest. The cell has a uniform background of opposite charge, and no free carriers. The record is for this charge alone, which needn't be the stable one. The fault is polar: in r²SCAN an electron's potential energy steps by +0.177 eV across it, as the height rises towards the cation face. So a negative guest lies 0.177 eV higher anywhere above the fault, until free carriers screen the step. Its energies are shifted to count from the crystal on the other side, with the repeated cell's own field taken out. Every method takes r²SCAN's step, so they agree more than they otherwise would.", "method": "r²SCAN, with plane waves and PAW, in a fixed periodic cell of 192 sites, in which the faults lie 21 Å apart and the guest 11.0 Å from its images. The learned potential PET-MAD, which knows no charge, relaxed 24 starts, with the guest or its neighbours pushed off each site. r²SCAN relaxed every atom, from each ideal site, shaken and without symmetry. The plane waves faded out smoothly about a cutoff of 510 eV, with Gaussian smearing of 0.01 eV, and energies are taken to zero width. The k-mesh was 2×2×1, shifted off Γ. The DFT code's search for lower electronic states ran on each final structure, and included magnetic ones. HSE06 and PBEsol repeated the main sites as single points on r²SCAN's structures, at 480 and 480 eV. The structures were scaled by 1.000 for PBEsol, which brings the pure host to that functional's own volume. There is no spin–orbit coupling, and no vibration or temperature. Neighbours are listed out to 2.38 Å, or to 1.22 times the nearest one's distance if that is more.", "known_errors": "No segregation energy has been checked against a measurement. Wider or longer cells moved ten guests' energies by 0.003 eV (3%) on average, and at most by 0.019. A search with about three times the starts, and harder shakes, changed one of 32 cases drawn at random by over 0.01 eV: an interstitial H, by 0.08. None of those guests had a lone pair.", "segregation_energy_on_the_site_nearest_the_fault's_middle_eV": {"r2SCAN": 0.213, "HSE06": 0.231, "PBEsol": 0.188}, "agreement": "The methods agree on the sign. They span 0.043, or 20% of their mean size.", "lowest_site_near_the_fault": {"height_ang": -2.92, "segregation_energy_eV": {"r2SCAN": 0.06, "HSE06": 0.062, "PBEsol": 0.054}}, "sites": [{"height_ang": -0.32, "segregation_energy_eV": {"r2SCAN": 0.213, "HSE06": 0.231, "PBEsol": 0.188}, "r2SCAN": {"without_the_guest": {"stacking": "hexagonal", "neighbours_ang": "4 Ga at 1.947", "bader_charge_e": -1.67}, "neighbours_ang": "3 Ga at 2.189, 1 Ga at 2.196", "move_off_the_site_ang": 0.02, "gap_on_a_mesh_that_misses_the_band_edges_eV": 1.74}}, {"height_ang": 2.27, "segregation_energy_eV": {"r2SCAN": 0.23, "HSE06": 0.244, "PBEsol": 0.211}, "r2SCAN": {"without_the_guest": {"stacking": "hexagonal", "neighbours_ang": "4 Ga at 1.946", "bader_charge_e": -1.66}, "neighbours_ang": "3 Ga at 2.188, 1 Ga at 2.203", "move_off_the_site_ang": 0.01, "gap_on_a_mesh_that_misses_the_band_edges_eV": 1.7}}, {"height_ang": -2.92, "segregation_energy_eV": {"r2SCAN": 0.06, "HSE06": 0.062, "PBEsol": 0.054}, "r2SCAN": {"without_the_guest": {"stacking": "cubic", "neighbours_ang": "4 Ga at 1.948", "bader_charge_e": -1.66}, "neighbours_ang": "4 Ga at 2.190", "move_off_the_site_ang": 0.03, "gap_on_a_mesh_that_misses_the_band_edges_eV": 1.84}}, {"height_ang": 4.87, "segregation_energy_eV": {"r2SCAN": 0.177}, "r2SCAN": {"without_the_guest": {"stacking": "cubic", "neighbours_ang": "4 Ga at 1.948", "bader_charge_e": -1.66}, "neighbours_ang": "3 Ga at 2.188, 1 Ga at 2.196", "move_off_the_site_ang": 0.0, "gap_on_a_mesh_that_misses_the_band_edges_eV": 1.72}}, {"height_ang": -8.11, "segregation_energy_eV": {"r2SCAN": -0.001}, "r2SCAN": {"without_the_guest": {"stacking": "cubic", "neighbours_ang": "4 Ga at 1.948", "bader_charge_e": -1.66}, "neighbours_ang": "3 Ga at 2.188, 1 Ga at 2.195", "move_off_the_site_ang": 0.0, "gap_on_a_mesh_that_misses_the_band_edges_eV": 1.89}}, {"height_ang": 10.06, "role": "the reference", "stands_at_eV": 0.177, "r2SCAN": {"without_the_guest": {"stacking": "cubic", "neighbours_ang": "4 Ga at 1.948", "bader_charge_e": -1.66}, "neighbours_ang": "3 Ga at 2.188, 1 Ga at 2.195", "move_off_the_site_ang": 0.0, "gap_on_a_mesh_that_misses_the_band_edges_eV": 1.83}}], "clean_fault_r2SCAN": {"energy_mJ_per_m2": -52.3, "expansion_along_the_normal_ang": -0.007, "volume_for_each_site_ang3": 11.38}, "perfect_crystal_r2SCAN": {"space_group": "F-43m (216)", "unstrained_cell_to_which_the_indices_refer": {"a_ang": 4.499, "b_ang": 4.499, "c_ang": 4.499, "alpha": 90.0, "beta": 90.0, "gamma": 90.0}, "bulk_modulus_at_fixed_shape_and_sites_GPa": 196, "unstrained_gap_eV": 2.18}, "structures_r2SCAN": {"about": "The atoms are those nearest the guest, in Å from it, with z along the fault's normal.", "cell_ang": [[9.543, -5.51, 0.0], [0.0, 11.019, 0.0], [0.0, 0.0, 20.771]], "at_a_height_of_-0.32_ang": ["Si 0.000 0.000 0.000", "Ga 1.781 1.028 0.751", "Ga 0.000 -2.057 0.751", "Ga -1.781 1.028 0.751", "Ga 0.000 0.000 -2.196", "Ga 0.000 0.000 3.194", "N -1.659 2.839 0.016", "N 1.659 2.839 0.016", "N 3.289 0.017 0.016", "N -1.629 -2.857 0.016", "N 1.629 -2.857 0.016", "N -3.289 0.017 0.016", "N 1.645 0.950 -2.705", "N 0.000 -1.900 -2.705", "N -1.645 0.950 -2.705", "N 1.650 0.952 2.708", "N 0.000 -1.906 2.708", "N -1.651 0.953 2.708"], "at_the_reference": ["Si 0.000 0.000 0.000", "Ga -1.785 -1.031 0.733", "Ga 0.001 2.062 0.733", "Ga 1.786 -1.030 0.733", "Ga 0.000 0.000 -2.195", "N 1.637 2.854 0.002", "N 3.290 -0.009 0.002", "N -1.653 -2.845 0.002", "N 1.653 -2.844 0.002", "N -3.290 -0.009 0.002", "N -1.637 2.854 0.002", "N 1.647 0.951 -2.703", "N 0.000 -1.901 -2.703", "N -1.646 0.951 -2.703", "N -1.653 -0.955 2.702", "N 0.000 1.909 2.702", "N 1.654 -0.955 2.702"]}, "run_times": ["r²SCAN relaxation of the perfect crystal, in the DFT code (2 atoms): 8 s on 8 vCPUs (AMD EPYC).", "r²SCAN relaxation of a fault, with single points of it and of the perfect crystal, in the DFT code, 2 runs (16 to 34 atoms): 32 to 112 s each on 16 vCPUs (AMD EPYC).", "a search of a guest's sites and forms on the learned potential PET-MAD (192 atoms): 147 s on 16 vCPUs (AMD EPYC).", "r²SCAN runs of the wide cell without a guest, in the DFT code, 2 runs (192 atoms): 17 to 72 s each on 16 vCPUs (AMD EPYC).", "r²SCAN relaxation and single point of a guest at one site, in the DFT code, 6 runs (192 atoms): 253 to 781 s each on 16 vCPUs (AMD EPYC, Intel Xeon).", "HSE06 single points on r²SCAN's structures, in the DFT code (192 atoms): 69 s on one H100.", "PBEsol search for the perfect crystal's volume, in the DFT code (2 atoms): 4 s on 8 vCPUs (AMD EPYC).", "PBEsol single points on r²SCAN's structures, in the DFT code, 4 runs (192 atoms): 184 to 247 s each on 16 vCPUs (AMD EPYC 9755)."]}